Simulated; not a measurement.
{"subject": "a clean grain boundary", "material": "Si (diamond)", "boundary": "Σ21 (4-21)[11-2] symmetric tilt boundary", "method": "Plane-wave PAW DFT in our DFT code, at 0 K, without vibrations or spin–orbit coupling. The cell is a periodic bicrystal of 104 atoms, with two equivalent boundaries about 16 Å apart. r²SCAN relaxed its atoms (to 0.01 eV/Å, from a shaken start in place of the program's test for saddles) and its third vector, with the other two held at r²SCAN's bulk lattice. The boundary's energy is the bicrystal's excess over the perfect crystal, on the same k-points in the plane. The work of separation is the energy to part one boundary into two faces in the same repeat, so it has no plastic work and no larger reconstruction. The faces are as the cut leaves them, and may keep part of the boundary. r²SCAN relaxed the faces on a coarser mesh, and their energy is on the bicrystal's. The values in HSE06 and PBEsol are single points on r²SCAN's structures, scaled evenly to each method's own bulk volume. The bicrystal's mesh has 6 k-points (4 in HSE06), a Gaussian smearing of 0.01 eV is extrapolated to none, and the smooth cutoff's middle is 450 eV in r²SCAN, 300 eV in HSE06 and 450 eV in PBEsol. The search for lower electronic states was on for these energies.", "search": "Potentials only proposed the structures. 1,915 trials, many with annealing, varied the grains' slide and the boundary's number of atoms, in repeats of up to 2 coincidence cells. Most ran on Tersoff's and Kumagai's potentials for silicon, scaled to this lattice, and the learned potential PET-MAD ranked the best. The first two searches, which were independent, ended on the same energy. r²SCAN relaxed 4 candidates, and this is the lowest that ended soundly, or the simplest within 0.003 J/m² plus 0.7% of it. The cut is the weakest that the potential found among 77 flat and wavy ones, with the two weakest compared in r²SCAN.", "lab_check": "Our energies of semiconductors' boundaries have no lab check, as we found no usable measurement in Si or Ge.", "our_tests": "These are of samples from all our crystals. Of 62 boundaries searched again, about three times as long and from other seeds, 4 fell by 3 to 5% in energy and no other by over 1%. In 30, grains 1.7 times as thick changed the energy by 1.3% on average (at most 6.5%), and the excess volume by 0.03 Å (10% of its mean). Relaxing 13 again, with no symmetry and the program's own tolerances and test for saddles, left 12 within 0.5%, while one grain of the other transformed. On six, VASP's r²SCAN was within 3% of our DFT code's in the work of separation, and in the energy within 4%, or 0.003 J/m² for a twin of 0.02.", "doubts": ["Its work of separation is an upper bound, as a larger repeat or a further search may find a weaker cut."], "geometry": {"relation": "The upper grain is the lower one turned by 180° about the boundary's normal.", "disorientation_deg": 44.4, "lower_grain's_directions": {"x": "[11-2]", "y": "[132]"}, "r²SCAN_lattice_constants_A": [5.444, 5.444, 5.444], "in_series": ["symmetric tilt about [11-2], at 44.4° (the tilt angle, which is 0° on (1-10))"]}, "boundary_energy_J_m2": {"r²SCAN": 0.769, "HSE06": 0.754, "PBEsol": 0.666}, "work_of_separation_J_m2": {"r²SCAN": 2.48, "HSE06": 2.49, "PBEsol": 2.37}, "agreement": "The methods agree on the sign of the boundary's energy, and span 13% of r²SCAN's value. The methods agree on the sign of the work of separation, and span 5% of r²SCAN's value.", "r²SCAN_form": {"about": "A bond joins atoms within 2.95 Å. An atom is disturbed if its nearest shells, of twelve or more atoms, lie, as a root mean square, over a tenth of the shortest bond from their places in either grain. A hole's radius is the distance from its middle to the nearest nucleus. Counts are for one boundary.", "excess_volume_A3_per_A2": 0.18, "repeat_in_coincidence_cells": 1, "repeat's_area_A2": 67.9, "the_boundary's_plane_is": "no mirror or glide plane", "disturbed_atoms_per_nm2": 39.8, "net_bonds_missing_per_nm2": 0.0, "bonds_cut_in_separation_per_nm2": 8.8, "shortest_distances_A": {"bicrystal": {"Si–Si": 2.28}, "bulk": {"Si–Si": 2.36}}, "roomiest_hole's_radius_A": {"bicrystal": 2.76, "bulk": 2.36}}, "r²SCAN_sites": {"about": "The 12 most disturbed of the boundary's unlike sites, and then the bulk's.", "columns": ["element", "height_over_the_boundary_A", "in_each_repeat", "bonds", "shortest_bond_A", "mean_bond_A", "voronoi_volume_A3"], "rows": [["Si", -1.12, 1, 4, 2.36, 2.38, 21.3], ["Si", -1.13, 1, 4, 2.28, 2.32, 19.8], ["Si", 0.76, 1, 4, 2.29, 2.36, 21.1], ["Si", 0.17, 1, 4, 2.36, 2.4, 21.8], ["Si", 0.22, 1, 4, 2.34, 2.38, 21.1], ["Si", 1.14, 1, 4, 2.29, 2.32, 19.6], ["Si", 0.94, 1, 4, 2.36, 2.38, 22.4], ["Si", -1.16, 1, 4, 2.31, 2.33, 20.1], ["Si", -1.24, 1, 4, 2.37, 2.41, 22.8], ["Si", 1.21, 1, 4, 2.37, 2.4, 23.2], ["Si", -1.7, 1, 4, 2.34, 2.37, 20.6], ["Si", -2.41, 1, 4, 2.29, 2.34, 19.6], ["Si", "bulk", null, 4, 2.36, 2.36, 20.2]]}, "band_edges_eV": {"about": "The bicrystal's levels are of its sampled k-points alone, which can miss their extremes by tenths of an eV, and a level within about 0.05 eV of an edge can't be told from it. The grains' edges are the perfect crystal's, aligned by the potentials at the atoms in their middles, and where the grains differ, the edge nearer to midgap is taken, and their offset alone narrows the cell's gap. A level beyond its edge, or a gap wider than the crystal's, comes from that sampling or the thin grains, and means only that no level was found in the gap there.", "r²SCAN": {"gap": 1.07, "the_perfect_crystal's_gap": 0.8, "highest_filled_level_over_the_valence_edge": -0.08, "lowest_empty_level_over_the_conduction_edge": 0.19}, "HSE06": {"gap": 1.52, "the_perfect_crystal's_gap": 1.14, "highest_filled_level_over_the_valence_edge": -0.08, "lowest_empty_level_over_the_conduction_edge": 0.31}, "PBEsol": {"gap": 0.77, "the_perfect_crystal's_gap": 0.5, "highest_filled_level_over_the_valence_edge": -0.09, "lowest_empty_level_over_the_conduction_edge": 0.19}}, "r²SCAN_other_forms": [{"repeat_in_coincidence_cells": 1, "boundary_energy_J_m2": 0.807, "excess_volume_A3_per_A2": 0.15}, {"repeat_in_coincidence_cells": 1, "boundary_energy_J_m2": 0.827, "excess_volume_A3_per_A2": 0.08}], "r²SCAN_structure": {"about": "The relaxed bicrystal, in Cartesian Å. One boundary lies at z = 15.62, and the other at about 0.", "cell": [[6.668, 0.0, 0.0], [0.0, 10.185, 0.0], [0.0, 0.0, 31.239]], "atoms": ["Si 4.61 5.56 0.17", "Si 0.07 6.58 0.22", "Si 5.30 3.26 0.76", "Si 0.01 8.85 0.94", "Si 0.97 3.32 1.14", "Si 2.18 9.74 1.21", "Si 1.19 5.45 1.93", "Si 3.40 6.14 2.11", "Si 2.09 1.68 2.31", "Si 4.25 2.54 2.68", "Si 3.34 8.37 2.78", "Si 5.54 9.05 3.07", "Si 4.39 4.68 3.66", "Si 6.62 5.42 3.92", "Si 5.50 1.05 4.02", "Si 1.03 1.77 4.39", "Si 6.61 7.64 4.67", "Si 2.18 8.35 4.89", "Si 1.08 3.94 5.35", "Si 3.28 4.69 5.70", "Si 2.16 0.32 5.83", "Si 4.38 1.04 6.11", "Si 3.28 6.91 6.45", "Si 5.50 7.64 6.77", "Si 4.41 3.19 7.12", "Si 6.62 3.94 7.43", "Si 5.48 9.83 7.65", "Si 1.04 0.35 7.88", "Si 6.60 6.16 8.26", "Si 2.16 6.89 8.52", "Si 1.08 2.47 8.90", "Si 3.31 3.19 9.21", "Si 2.16 9.09 9.32", "Si 4.35 9.83 9.73", "Si 3.29 5.41 10.00", "Si 5.50 6.15 10.36", "Si 4.39 1.78 10.78", "Si 6.64 2.44 11.00", "Si 5.47 8.38 11.19", "Si 1.04 9.13 11.33", "Si 6.61 4.63 11.82", "Si 2.16 5.38 12.07", "Si 1.14 1.00 12.50", "Si 2.14 7.63 12.69", "Si 3.31 1.81 12.94", "Si 4.24 8.38 13.21", "Si 3.23 4.08 13.74", "Si 5.52 4.61 13.92", "Si 4.44 0.25 14.38", "Si 5.49 6.89 14.46", "Si 0.82 8.10 14.49", "Si 0.16 0.20 14.50", "Si 2.05 4.63 15.79", "Si 6.59 3.60 15.84", "Si 1.37 6.92 16.38", "Si 6.66 1.33 16.56", "Si 5.69 6.87 16.75", "Si 4.48 0.44 16.83", "Si 5.48 4.73 17.55", "Si 3.27 4.05 17.73", "Si 4.57 8.51 17.93", "Si 2.42 7.64 18.30", "Si 3.33 1.81 18.40", "Si 1.12 1.13 18.69", "Si 2.28 5.50 19.28", "Si 0.05 4.76 19.54", "Si 1.17 9.14 19.63", "Si 5.64 8.42 20.01", "Si 0.06 2.54 20.29", "Si 4.48 1.84 20.51", "Si 5.59 6.24 20.97", "Si 3.39 5.49 21.32", "Si 4.51 9.86 21.45", "Si 2.29 9.14 21.73", "Si 3.39 3.27 22.06", "Si 1.17 2.54 22.39", "Si 2.26 7.00 22.74", "Si 0.04 6.25 23.05", "Si 1.19 0.36 23.27", "Si 5.62 9.83 23.50", "Si 0.06 4.03 23.88", "Si 4.50 3.30 24.14", "Si 5.59 7.71 24.52", "Si 3.36 6.99 24.83", "Si 4.51 1.09 24.94", "Si 2.31 0.35 25.35", "Si 3.38 4.78 25.62", "Si 1.17 4.03 25.98", "Si 2.28 8.41 26.40", "Si 0.03 7.74 26.62", "Si 1.20 1.80 26.81", "Si 5.63 1.05 26.95", "Si 0.06 5.55 27.44", "Si 4.51 4.80 27.69", "Si 5.53 9.19 28.11", "Si 4.53 2.55 28.31", "Si 3.36 8.37 28.56", "Si 2.43 1.81 28.83", "Si 3.44 6.11 29.36", "Si 1.14 5.58 29.54", "Si 2.23 9.94 30.00", "Si 1.18 3.30 30.08", "Si 5.84 2.08 30.11", "Si 6.51 9.98 30.12"]}, "run_times": ["search for the boundary's low forms, on Tersoff's potential for silicon (in LAMMPS) and the learned potential PET-MAD: 1,176 s on 16 vCPUs (AMD EPYC).", "search for the boundary's low forms, on Kumagai's potential for silicon (in LAMMPS) and the learned potential PET-MAD: 1,063 s on 16 vCPUs (AMD EPYC).", "r²SCAN relaxation of the bulk, in our DFT code (2 atoms): 4 s on 16 vCPUs (AMD EPYC).", "r²SCAN relaxation of one form of the boundary, with single points of it and of the perfect crystal, in our DFT code, 3 runs (104 atoms): 47 to 55 s each on 16 vCPUs (AMD EPYC).", "r²SCAN relaxation of one form of the boundary, with single points of it and of the perfect crystal, in our DFT code (224 atoms): 80 s on 32 vCPUs (AMD EPYC).", "r²SCAN single points of the bicrystal and the perfect crystal, in our DFT code, 3 runs (104 atoms): 53 to 453 s each on 16 vCPUs (AMD EPYC, Intel Xeon).", "search for the weakest cut, on the learned potential PET-MAD (104 atoms): 122 s on 16 vCPUs (AMD EPYC).", "r²SCAN relaxation and single point of the cleaved cell, in our DFT code, 2 runs (104 atoms): 219 to 399 s each on 16 vCPUs (AMD EPYC).", "HSE06 relaxation of the bulk, in our DFT code (2 atoms): 17 s on 16 vCPUs (AMD EPYC).", "HSE06 single points of the bicrystal and the perfect crystal, in our DFT code (104 atoms): 25 s on one H100.", "HSE06 single point of the cleaved cell, in our DFT code (104 atoms): 20 s on one H100.", "PBEsol relaxation of the bulk, in our DFT code (2 atoms): 4 s on 16 vCPUs (AMD EPYC).", "PBEsol single points of the bicrystal and the perfect crystal, in our DFT code (104 atoms): 191 s on 16 vCPUs (Intel Xeon).", "PBEsol single point of the cleaved cell, in our DFT code (104 atoms): 187 s on 16 vCPUs (Intel Xeon)."]}